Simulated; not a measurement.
{"formula": "V3Ru", "space_group": "Immm", "property": "plasma frequency and Fermi velocity", "method": {"name": "r²SCAN", "program": "The DFT code and BoltzTraP2 26.3.1", "known_error": "In our tests on 28 metals, its plasma frequencies missed the measured ones by 13% in the median and were mostly too high, most of all in the magnets Fe and FeSn, at 1.7 and 2.6 times the measured."}, "notes": ["BoltzTraP2 interpolated the bands from 598 irreducible k-points. The sums over the Fermi surface are at 300 K, without spin–orbit coupling. The plasma frequency is Drude's, unscreened. All electrons are taken to have one mean free path λ, which isn't calculated. Correlations that make electrons heavier are left out."], "values": {"plasma_frequency_eV": 5.61, "rms_fermi_velocity_1e5_m_per_s": 5.02, "resistivity_times_mean_free_path_1e-16_ohm_m2": 8.78, "lowest_plasma_frequency_eV": 5.38, "highest_plasma_frequency_eV": 5.77, "resistivity_times_mean_free_path_along_best_axis_1e-16_ohm_m2": 8.35, "resistivity_times_mean_free_path_along_worst_axis_1e-16_ohm_m2": 9.49}, "structure": {"cell": {"a": 2.965, "b": 4.184, "c": 8.487}, "sites": [["V", "2a", 0, 0, 0], ["V", "4j", 0.5, 0, 0.2506], ["Ru", "2c", 0.5, 0.5, 0]], "relaxed_in": "r²SCAN", "starting_structure": "a guess, made by putting other elements into another crystal's structure, and relaxing or resizing it with learned potentials"}, "ground_state": {"method": "r²SCAN", "program": "dft", "energy_above_hull_meV_per_atom": 0, "magnetic_order": "none"}, "notes_on_the_results": {"notes": ["The plasma frequency is 5.77 eV along b, 5.67 along a and 5.38 along c, with a root mean square of 5.61. On their own k-mesh, these sums have 0.63 states per eV and atom at the Fermi level.", "The resistivity times λ is 8.35 × 10⁻¹⁶ Ω m² along a, 8.59 along b and 9.49 along c, with a harmonic mean of 8.78."]}, "run_times": {"this_property": ["r²SCAN single point with band energies, 3 runs (4 atoms, 960 k-points): from 10 s (bands at 249 k-points) to 14 s (bands at 598 k-points) on 4 vCPUs, summing to 36 s.", "BoltzTraP2, band interpolation and Boltzmann transport, 2 runs (4 atoms, 5 bands): 7 s (598 irreducible k-points) and 8 s (249 irreducible k-points) on 4 vCPUs (AMD EPYC).", "Together these used 3.4 vCPU-minutes."]}}